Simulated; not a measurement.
{"reaction": "TaF5 + AlH3 → TaHF4 + AlH2F", "what": "Exchange of ligands in the gas: F on Ta changes places with H on the Al of AlH3.", "about": "One reaction of two uncharged molecules in the gas. The first is a precursor for atomic layer or chemical vapour deposition, a fragment of one or the product of its earlier exchanges, and the other a co-reactant, etchant, by-product or radical that it may meet. Such reactions run where doses overlap, and are only analogues of those on a surface. The reaction was listed by rule, so the same pair may react faster in another way, and its molecules may never have been made. Each is taken as a monomer, though some, such as BH3 and many of Al's, dimerise. Formulas show which atoms are joined, and no multiple bonds.", "method": {"program": "PySCF 2.15.1, in Gaussian basis sets with density fitting. Elements beyond Kr have scalar-relativistic core potentials, and lighter ones no relativity.", "search": "The learned potential OrbMol-v2 searched each molecule's shapes, conformers and spins. It sought the path from random guesses with the bonds half made, and by drawing the free molecules together, and followed each saddle down on both sides. Isomers of one complex are taken to interconvert freely.", "structures": "The lowest few forms of each molecule and the lowest path's saddles were relaxed in ωB97X-D3(BJ), in def2-TZVP with def2-SVP on C and H. So were that path's intermediates, and the reactants' complex and the deepest one where the potential binds them by over 34 kJ/mol, in one whole spin. That functional also gave the harmonic vibrations (by finite differences), the dipoles, the Mayer bond orders and the Hirshfeld charges, whose free atoms are spherical, spin-restricted Hartree–Fock ones.", "energies": "Single points on those structures in def2-TZVPD, with no counterpoise correction. ωB97M-V is the main method, and each molecule has the spin that is lowest in it. Open shells are unrestricted, and so is a singlet saddle, pair's complex or molecule with a partly filled d shell, where ωB97X-D3(BJ) finds that lower. Those states were tested for stability only in that functional, from which the others start. The d⁰ molecules of Cr, Ru and Os were tested too, unless a doubt says otherwise, but are taken as open shells only where all four functionals prefer that by 8 kJ/mol or more, since exact exchange favours it. Other singlet molecules are restricted and untested. r²SCAN has no exact exchange, and usually puts barriers too low. Spin–orbit coupling is left out, but for the levels of free O, OH and halogen atoms, which are from separate first-order PBE0 runs in our DFT code.", "CCSD(T)": "On restricted Hartree–Fock orbitals with a frozen core, in def2-TZVPP, plus MP2's change on going to def2-QZVPP. It isn't extrapolated to a complete basis. Transition metals' outer s and p shells, and the d shells of Ga to Br and In to I, are correlated in these valence bases with no counterpoise correction, which overbinds their saddles and complexes (by up to 26 kJ/mol, or 39%, in a few tests in MP2).", "thermal_terms": "Ideal gases at 1 bar, of rigid rotors with unscaled harmonic vibrations, each in one conformer. The entropy of modes under about 100 cm⁻¹ is damped by Grimme's formula. All the methods share these terms.", "rates": "Transition-state theory from the free reactants over each saddle, with Eckart's tunnelling. That is in series with their meeting, as hard spheres 5 Å across, and with the products' parting, by detailed balance with such a meeting (or for a single product, with its falling apart at kT/h). They're forward rates, in the limit of high pressure, with any complex in a steady state. An error of 10 kJ/mol changes one eightfold at 300 °C. The shared entropies' error can be tenfold too, and isn't in the spread."}, "known_errors": ["Against measurements on small molecules, ωB97M-V missed three of our five marks. Its reaction enthalpies are off by 7 kJ/mol on average (8%) in 27 cases with no transition metal, which passed, and by 20 (24%) in 14 with one, which missed. Its 16 rates of abstraction are off threefold on average, which passed. Its 12 other rates are off twentyfold, and their changes between like cases by 106%, which missed. The worst are its only two of transition metals: Ti(NMe2)4 with NH3 is ten million times too slow, for no known reason, and Fe(CO)4 with H2, which changes spin, 20,000 times too fast. Its 20 activation energies are off by 7 kJ/mol (42%), which missed. In that order CCSD(T), which lacks that Ti case, is off by 6%, 16%, elevenfold, eightfold and 21%. Four more cases have no calculated rate. Nearly all the rates are of silanes and germanes, and none is of Mo, W, Ru, Rh or Ir, nor of an exchange between centres, a silylation, an addition to an oxo or a transfer of O.", "In 47 random cases with a rate, most of them small, a separate search from other random starts gave one over ten times higher in 1 (2%), by 300,000 times, and over ten times lower in 2.", "DFT refines only the potential's lowest saddle for a stage, unless that fails. "], "molecules": {"TaF5": {"spin": "singlet", "reacting_bonds": ["Ta–F 1.85 Å, order 1.07"], "charges_e": ["Ta +1.04"], "dipole_D": 0.01, "symmetry_number": 6}, "AlH3": {"spin": "singlet", "reacting_bonds": ["Al–H 1.59 Å, order 0.95"], "charges_e": ["Al +0.49"], "dipole_D": 0.0, "symmetry_number": 6}, "TaHF4": {"spin": "singlet", "reacting_bonds": ["Ta–H 1.75 Å, order 0.98"], "charges_e": ["Ta +0.94"], "dipole_D": 0.06, "symmetry_number": 2}, "AlH2F": {"spin": "singlet", "reacting_bonds": ["Al–F 1.66 Å, order 1.08"], "charges_e": ["Al +0.61"], "dipole_D": 1.37, "symmetry_number": 2}}, "reaction_enthalpy_at_298_K_kJ_mol": {"ωB97M-V": -17.8, "PW6B95-D3(BJ)": -17.7, "PBE0-D3(BJ)": -14.9, "r²SCAN-D4": -9.7, "CCSD(T)": -19.1, "range": "9.4 kJ/mol, 59% of their mean size", "signs": "agree"}, "of_which_zero_point_kJ_mol": 5.6, "reaction_entropy_at_298_K_J_mol_K": 23.8, "ωB97M-V_reaction_free_energy_at_1_bar_kJ_mol": {"100 °C": -26.7, "200 °C": -29.2, "300 °C": -31.7, "400 °C": -34.1}, "paths": [{"whole_spin": "singlet", "tries": 64, "path": "The lowest found. A lower one may exist.", "stages": [{"no_barrier": "On the potential the free reactants can fall together into an intermediate with both the old and the new bonds with no barrier. ωB97X-D3(BJ) single points at 19 places on that approach, from +0 to -160 kJ/mol over those molecules in their lowest spins, show none over 4 kJ/mol, though one between two of them wouldn't show, and that functional and basis tend to bind more than ωB97M-V does."}, {"no_barrier": "On the potential the free products can fall together into an intermediate with both the old and the new bonds with no barrier. ωB97X-D3(BJ) single points at 17 places on that approach, from +0 to -142 kJ/mol over those molecules in their lowest spins, show none over 4 kJ/mol, though one between two of them wouldn't show, and that functional and basis tend to bind more than ωB97M-V does."}], "lowest_complexes_found": [{"what": "the products' complex", "enthalpy_over_the_free_reactants_at_298_K_kJ_mol": {"ωB97M-V": -144.9, "PW6B95-D3(BJ)": -141.4, "PBE0-D3(BJ)": -130.7, "r²SCAN-D4": -136.6, "range": "14.2 kJ/mol, 10% of their mean size", "signs": "agree"}, "entropy_at_298_K_J_mol_K": -145.0, "parting": ["Ta–F 2.11 Å, order 0.45", "Al–H 4.07 Å, order 0.00"], "forming": ["Ta–H 1.75 Å, order 0.99", "Al–F 1.82 Å, order 0.59"], "other_bonds_between_the_two": ["F–Al 1.83 Å, order 0.56"], "charge_on_the_first_reactants_atoms_e": -0.06}, {"what": "an intermediate with both the old and the new bonds", "enthalpy_over_the_free_reactants_at_298_K_kJ_mol": {"ωB97M-V": -127.7, "PW6B95-D3(BJ)": -129.7, "PBE0-D3(BJ)": -124.8, "r²SCAN-D4": -131.1, "range": "6.3 kJ/mol, 5% of their mean size", "signs": "agree"}, "entropy_at_298_K_J_mol_K": -143.1, "parting": ["Ta–F 2.08 Å, order 0.46", "Al–H 1.74 Å, order 0.41"], "forming": ["Ta–H 1.94 Å, order 0.52", "Al–F 1.82 Å, order 0.57"], "other_bonds_between_the_two": ["Ta–Al 2.96 Å, order 0.18"], "charge_on_the_first_reactants_atoms_e": -0.03}]}], "rates": {"no_saddle": "The methods enter only by the reaction's free energy, so their agreement says nothing of the rate's error.", "°C": [100, 200, 300, 400], "log10_rate_constant_cm3_per_molecule_and_s": {"hard spheres": [-9.4, -9.3, -9.3, -9.2]}, "ωB97M-V_log10_chance_per_collision": [0.0, 0.0, 0.0, 0.0], "ωB97M-V_limited_at_300_°C_by": "the reactants' meeting, so this is only a ceiling, and the need to line up can make the real rate far lower"}, "doubts": ["Some of these results are doubtful; see the notes after them."], "notes_on_the_results": {"doubts": ["At 100 °C and 1 bar a complex's free energy in ωB97M-V is 64 kJ/mol under both the free reactants' and the products'. So once collisions have cooled it the pair can be held there, and the products may come far more slowly than this rate, which counts only free reactants."]}, "run_times": ["search over shapes, conformers and spins, with the learned potential OrbMol-v2, 4 runs (4 to 6 atoms): 10 to 38 s each on 4 vCPUs (AMD EPYC, Intel Xeon).", "ωB97X-D3(BJ) relaxations and vibrations, and single points in four functionals, in PySCF, 2 runs (6 atoms): 101 to 149 s each on 8 vCPUs (AMD EPYC).", "ωB97X-D3(BJ) relaxations and vibrations, and single points in four functionals, in PySCF, 2 runs (4 atoms): 15 to 22 s each on 4 vCPUs (AMD EPYC).", "search for a reaction's path, with the learned potential OrbMol-v2 (10 atoms): 202 s on 16 vCPUs (AMD EPYC).", "ωB97X-D3(BJ) single points along a path, in PySCF, 2 runs (10 atoms): 153 to 202 s each on 8 vCPUs (AMD EPYC).", "ωB97X-D3(BJ) relaxation of a complex, its vibrations, and single points in four functionals, in PySCF, 2 runs (10 atoms): 517 to 706 s each on 8 vCPUs (AMD EPYC, Intel Xeon).", "CCSD(T) in a triple-zeta basis, and MP2 in that and a quadruple-zeta one, in PySCF, 2 runs (6 atoms): 172 to 641 s each on 8 vCPUs (AMD EPYC).", "CCSD(T) in a triple-zeta basis, and MP2 in that and a quadruple-zeta one, in PySCF, 2 runs (4 atoms): 7 to 49 s each on 4 vCPUs (AMD EPYC)."]}